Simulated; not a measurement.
{"formula": "Be3WN4", "space_group": "Pmn2_1", "property": "Bader charges", "method": {"name": "r²SCAN, with Bader's analysis of the density", "program": "our DFT code", "known_error": "In our tests on over 100 crystals, our DFT code's and VASP's mean charges of an element differed by 0.01 e in the median, and by about 0.3 e at most, in perchlorates, where our DFT code's match a calculation with all the electrons."}, "notes": ["A Bader charge is not an oxidation state: in a salt it's usually smaller, and in an alloy it also counts how the atoms share the space.", "Our own script averages the atoms' charges, and gives any maximum of the density on a bond between two like atoms of a non-metal or metalloid to those atoms.", "The values leave out spin–orbit coupling.", "The remaining notes are on the crystal's structure and ground state.", "The gap in r²SCAN is typically 20 to 30% too narrow, by our tests."], "values": {"mean_charges_e": {"Be": 1.73, "W": 2.56, "N": -1.94}, "mean_basin_volumes_Å3": {"Be": 1.6, "W": 10.6, "N": 14.0}}, "structure": {"cell": {"a": 5.927, "b": 5.119, "c": 4.691}, "sites": [["Be", "2a", 0, 0.1847, 0], ["Be", "4b", 0.248, 0.3398, 0.4988], ["W", "2a", 0, 0.8352, 0.4933], ["N", "2a", 0, 0.1823, 0.3742], ["N", "2a", 0, 0.836, 0.8894], ["N", "4b", 0.241, 0.3397, 0.8735]], "relaxed_in": "r²SCAN", "starting_structure": "a guess, made by putting other elements into another crystal's structure, and relaxing or resizing it with learned potentials"}, "ground_state": {"method": "r²SCAN", "program": "our DFT code", "energy_above_hull_meV_per_atom": 0, "magnetic_order": "none"}, "run_times": {"this_property": ["Our DFT code, r²SCAN single point with Bader charges (16 atoms, 280 k-points): 40 s on 4 vCPUs (Intel Xeon)."]}}